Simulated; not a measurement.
{"property": "migration barrier, by several methods", "host": "GaP", "host_structure": "zinc-blende", "defect": "interstitial Hf", "charge": 0, "unpaired_electrons": 2, "definition": "The highest point of the lowest path that was found on which the guest can travel without end in at least one direction, counted from the defect's lowest form (a form is a relaxed local minimum), at a fixed charge and spin. As for diffusion in equilibrium, the path needn't pass through that form, though a guest that starts there has to get out of it first. The guest may take a host atom's site while that atom stays beside it (within 3.3 Å for the lowest form, unless the path has a lower one, and about 4.7 Å on the way, or 0.3 Å more in the larger cell). It leaves out the energy to form the defect, and any trapping at others. That path is r²SCAN's, for travel in all three dimensions. A rough first look in r²SCAN tried the charges +4, +3, +2, +1 and 0. This one was taken as the lowest of those over part of the gap. It needn't be the stable one at a given Fermi level.", "in_every_method": "The structures are r²SCAN's, in fixed supercells on the host's r²SCAN lattice, and the other methods' values are at those. A method shares the doubts of those that it builds on. There is no zero-point, thermal or spin–orbit term, and the two functionals have no added dispersion term. The number of unpaired electrons is held.", "check_against_measurements": "The measured barriers were of guests and vacancies, mostly in silicon, all under 2.1 eV, and none of a halogen. RPA+ and CCSD(T) came no nearer than r²SCAN. The search can miss a lower form or path, which no later method would mend, and a measured barrier can include trapping or be along a harder direction.", "methods": [{"method": "r²SCAN", "program": "dft", "how": "Plane-wave PAW DFT, on the host's r²SCAN lattice, with the supercell fixed and all atoms free. Forms were relaxed from many starts and joined by climbing-image elastic bands, in r²SCAN at 420 eV, in 64 sites with 2×2×2 k-points. The search then went on from its low forms and hops in 216 sites with one mean-value k-point. In all it took 230 relaxations and 179 bands in r²SCAN. r²SCAN's barrier is from single points on the deciding structures, at 520 eV with 2×2×2 k-points. Those runs were made earlier, and aren't among the times below.", "known_error": "It missed 20 measured barriers in covalent semiconductors by 0.11 eV on average (at worst 0.75 too low).", "barrier_eV": 1.22}, {"method": "HSE06", "program": "dft", "how": "r²SCAN's value, plus the change from r²SCAN to HSE06 in self-consistent single points, in 64 sites at 520 eV with 2×2×2 k-points.", "known_error": "It missed 20 measured barriers in covalent semiconductors by 0.14 eV on average (at worst 0.76 too low).", "barrier_eV": 1.21}, {"method": "RPA+ on r²SCAN's orbitals", "program": "dft", "how": "r²SCAN's value, plus the change from r²SCAN to exact exchange with random-phase correlation and a local short-range correction, evaluated once on r²SCAN's orbitals. That is for the whole cell of 64 sites at 500 eV, without the cores' correlation, at the one k-point (½, ½, 0).", "known_error": "It missed 19 measured barriers in covalent semiconductors by 0.11 eV on average (at worst 0.78 too low). Another k-point moved its change by up to 0.24 eV in a test with a small gap, and by 0.03 or less in four others.", "doubts": ["Some of these results are doubtful; see the notes after them."], "barrier_eV": 1.3, "each_run_with_its_scf": ["30.4 minutes on 32 vCPUs, with 24 GiB", "33.6 minutes on 32 vCPUs, with 24 GiB"], "notes_on_the_results": {"doubts": ["r²SCAN's gap at that k-point is only 0.45 eV in one structure, and the RPA is unsure at small gaps."]}}, {"method": "RPA+ on HSE06's orbitals", "program": "dft", "how": "HSE06's value, plus the change from HSE06 to exact exchange with random-phase correlation and a local short-range correction, evaluated once on HSE06's orbitals. That is for the whole cell of 64 sites at 500 eV, without the cores' correlation, at the one k-point (½, ½, 0).", "known_error": "It missed 20 measured barriers in covalent semiconductors by 0.11 eV on average (at worst 0.77 too low). Other k-points moved its change by up to 0.05 eV in five hops in Si and Ge.", "barrier_eV": 1.27, "each_run_with_its_scf": ["30.1 minutes on 32 vCPUs, with 33 GiB", "34.0 minutes on 32 vCPUs, with 33 GiB"]}, {"method": "CCSD(T) embedded in RPA+", "program": "dft", "how": "The value in RPA+ on HSE06's orbitals, plus the change when coupled cluster with singles, doubles and perturbative triples replaces it for a region around the defect, in the same cell and at the same k-point. It keeps about 8 to 11 virtual natural orbitals for each occupied one, with an MP2 correction for more. The rest of the crystal stays in RPA+.", "known_error": "It missed 20 measured barriers in covalent semiconductors by 0.11 eV on average (at worst 0.73 too low). A larger region or more virtual orbitals moved it by up to 0.03 eV in five simple closed-shell hops.", "why_null": "It wasn't run, since a region of whole shells, with all the nearest neighbours of the atoms that change, would have over about 33 occupied orbitals, the limit that was set for these machines' memory.", "barrier_eV": null}], "structures": {"about": "r²SCAN's places in the smaller cell, in Å, of the atoms near the change, at the minimum and then at the saddle, where like atoms are paired by nearness. The saddle needn't lie beside the minimum, so the arrows needn't show a single hop, and an atom's periodic image may be nearer to the guest than the place that is shown.", "unit_cell_ang": [[5.451, 0.0, 0.0], [0.0, 5.451, 0.0], [0.0, 0.0, 5.451]], "supercell_ang": [[0.0, 0.0, 10.902], [10.902, 0.0, 0.0], [0.0, 10.902, 0.0]], "atoms": ["Hf 0.00 0.00 0.00 → 0.76 0.79 -0.94", "Ga 1.45 1.45 -1.45 → 2.52 2.51 -0.15", "P 2.75 2.75 -2.75 → 2.59 2.59 -2.67", "P -0.10 -0.10 -2.77 → -0.17 -0.18 -2.98", "P -0.10 2.77 0.10 → -0.17 2.88 0.14", "P 2.77 -0.10 0.10 → 2.86 -0.16 0.12", "Ga 4.06 4.06 -1.29 → 4.09 4.09 -1.42", "Ga 1.50 -1.53 1.53 → 1.31 -1.40 1.41", "Ga -1.53 -1.53 -1.50 → -1.42 -1.43 -1.36", "Ga -1.53 1.51 1.53 → -1.41 1.31 1.42", "Ga 4.06 1.32 1.42 → 4.19 1.29 1.51", "Ga 1.32 4.06 1.42 → 1.29 4.19 1.52", "P -0.04 -0.03 2.76 → -0.04 -0.03 2.78", "P -0.04 -2.76 0.03 → -0.04 -2.76 0.02", "P -2.76 -0.04 0.03 → -2.75 -0.04 0.02", "P 2.69 2.69 2.76 → 2.69 2.69 2.79", "P 2.68 5.42 0.04 → 2.70 5.46 0.03", "P 5.42 2.68 0.04 → 5.46 2.70 0.03"]}, "run_times": ["r²SCAN single point, in the DFT code, 2 runs (65 atoms): 38 to 50 s each on 16 vCPUs (AMD EPYC).", "HSE06 single point, in the DFT code, 2 runs (65 atoms): 377 to 417 s each on 16 vCPUs (AMD EPYC).", "RPA+ single point on r²SCAN's orbitals, in the DFT code, 2 runs (65 atoms): 1,827 to 2,018 s each on 32 vCPUs (AMD EPYC).", "RPA+ single point on HSE06's orbitals, in the DFT code, 2 runs (65 atoms): 1,807 to 2,041 s each on 32 vCPUs (AMD EPYC)."]}